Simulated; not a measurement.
{"formula": "NbTcP", "space_group": "Pnma", "property": "orbital make-up of the electronic states", "method": {"name": "r²SCAN, with Löwdin's projections of the states", "program": "our DFT code", "known_error": "In our tests on 61 crystals, our DFT code and VASP agreed within 0.05 eV on a centre and 1 point on a share nine times in ten, but another choice of orbitals often changes a share by 10 to 60% of itself, and typically moves a centre by 0.1 eV, or by 0.3 for an early metal's d and 0.7 for a metal's p."}, "notes": ["Our DFT code projects the states on free atoms' orbitals, made orthogonal by Löwdin's method, and our own script averages over energy, so counts and shares are approximate.", "A shell's centre is the mean energy of the middle 80% of its filled states, over all its element's atoms, and its marks are the means around their 10% and 90% points. Its count includes its share of the bonds, so a formally empty shell has one too.", "Energies are from the Fermi level, and states are counted down to −12 eV, or −17 for Nb 4d and P 3p. A shell may have gaps between its marks, so its centre is a mean and needn't be a level. Weight in a distant band can pull a mark far out, and the centre too.", "Densities of states are of both spins, and are converged to about 5%, except beside narrow peaks and in dips. Those at the Fermi level are averaged over about 0.1 eV, so beside a steep edge they take in its tail.", "The rest of the states lies in shells that aren't named, such as most elements' outer s, or in no orbital, as between the atoms. Most metals' empty p shells aren't projected on, so their neighbours' counts and shares take in part of that weight."], "structure": {"cell": {"a": 6.243, "b": 3.815, "c": 7.282}, "sites": [["Nb", "4c", 0.0249, 0.25, 0.1759], ["Tc", "4c", 0.1547, 0.25, 0.5579], ["P", "4c", 0.2756, 0.25, 0.8724]], "relaxed_in": "r²SCAN", "starting_structure": "a guess, made by putting other elements into another crystal's structure, and relaxing or resizing it with learned potentials"}, "values": {"filled_shells": {"Nb 4d": {"electrons_per_atom": 4.3, "centre_eV": -2.97, "lower_mark_eV": -7.2, "upper_mark_eV": -0.6}, "Tc 4d": {"electrons_per_atom": 6.2, "centre_eV": -2.77, "lower_mark_eV": -5.9, "upper_mark_eV": -0.6}, "P 3p": {"electrons_per_atom": 3.5, "centre_eV": -5.41, "lower_mark_eV": -7.0, "upper_mark_eV": -2.6}}, "states_at_the_fermi_level_per_eV_per_atom": 0.67, "mean_states_per_eV_per_atom_in_ranges_from_the_fermi_level": {"−1.5 to 0 eV": 0.7, "−0.3 to 0 eV": 0.61, "0 to 0.3 eV": 0.74, "0 to 1.5 eV": 0.66}, "shares_at_the_fermi_level_percent": {"Tc 4d": 49, "Nb 4d": 41, "P 3p": 4, "the rest": 6}, "states_at_the_fermi_level_per_eV_per_atom_of_its_element": {"Nb 4d": 0.83, "Tc 4d": 0.98, "P 3p": 0.077}}, "ground_state": {"method": "r²SCAN", "program": "our DFT code", "energy_above_hull_meV_per_atom": 0, "magnetic_order": "none"}, "notes_on_the_results": {"notes": ["Within 1.5 eV of the Fermi level the density of states, per eV and atom and averaged over about 0.1 eV, is highest (1.12) at −0.95 eV. It stays above half of that from −1.23 to +0.33 eV. Within 1.5 eV of the Fermi level it is lowest (0.30) at +1.45 eV."]}, "run_times": {"this_property": ["Our DFT code, r²SCAN single point with density of states (12 atoms, 270 k-points, 1,683-point k-mesh for the density of states): 37 s on 16 vCPUs (Intel Xeon)."]}}